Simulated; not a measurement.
{"formula": "Sc6Ir5Cu", "space_group": "Immm", "property": "plasma frequency and Fermi velocity", "method": {"name": "r²SCAN", "program": "The DFT code and BoltzTraP2 26.3.1", "known_error": "In our tests on 28 metals, its plasma frequencies missed the measured ones by 13% in the median and were mostly too high, most of all in the magnets Fe and FeSn, at 1.7 and 2.6 times the measured."}, "notes": ["BoltzTraP2 interpolated the bands from 454 irreducible k-points. The sums over the Fermi surface are at 300 K, without spin–orbit coupling. The plasma frequency is Drude's, unscreened. All electrons are taken to have one mean free path λ, which isn't calculated. Correlations that make electrons heavier are left out."], "structure": {"cell": {"a": 4.574, "b": 6.345, "c": 13.744}, "sites": [["Sc", "4g", 0, 0.2504, 0], ["Sc", "8l", 0, 0.2495, 0.3328], ["Ir", "2b", 0, 0.5, 0.5], ["Ir", "4i", 0, 0, 0.1659], ["Ir", "4j", 0.5, 0, 0.3335], ["Cu", "2c", 0.5, 0.5, 0]], "relaxed_in": "r²SCAN", "starting_structure": "a guess, made by putting other elements into another crystal's structure, and relaxing or resizing it with learned potentials"}, "values": {"plasma_frequency_eV": 3.8, "rms_fermi_velocity_1e5_m_per_s": 4.9, "resistivity_times_mean_free_path_1e-16_ohm_m2": 17.5, "lowest_plasma_frequency_eV": 3.01, "highest_plasma_frequency_eV": 4.17, "resistivity_times_mean_free_path_along_best_axis_1e-16_ohm_m2": 15.0, "resistivity_times_mean_free_path_along_worst_axis_1e-16_ohm_m2": 26.5}, "ground_state": {"method": "r²SCAN", "program": "dft", "energy_above_hull_meV_per_atom": 0, "magnetic_order": "none"}, "notes_on_the_results": {"notes": ["The plasma frequency is 4.17 eV along c, 4.12 along a and 3.01 along b, with a root mean square of 3.80. On their own k-mesh, these sums have 0.38 states per eV and atom at the Fermi level.", "The resistivity times λ is 15.0 × 10⁻¹⁶ Ω m² along c, 15.0 along a and 26.5 along b, with a harmonic mean of 17.5."]}, "run_times": {"this_property": ["r²SCAN single point with band energies, 5 runs (12 atoms, 240 k-points): from 10 s (bands at 77 k-points) to 42 s (bands at 320 k-points) on 16 vCPUs (Intel Xeon), summing to 2.2 min.", "BoltzTraP2, band interpolation and Boltzmann transport, 3 runs (12 atoms, 6 bands): from 4 s (77 irreducible k-points) to 5 s (454 irreducible k-points) on 4 vCPUs (Intel Xeon), summing to 13 s.", "Together these used 37 vCPU-minutes."]}}